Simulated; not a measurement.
{"formula": "RaPb2AtF5", "space_group": "P4/nmm", "property": "electric field gradients and quadrupole couplings", "method": {"name": "r²SCAN", "program": "dft", "known_error": "In our tests on 74 crystals, 83 quadrupole couplings of various elements lay typically 10% from the measured ones, and within 25% four times in five, though small ones can be far off."}, "notes": ["The gradients are for atoms at rest. Vzz is the tensor's principal value of largest size. A site's number counts its element's sites in the structure's order.", "Spin–orbit coupling is left out, which can move the gradients at and beside Pb and At. In our tests it moved some heavy elements' by next to nothing, and Bi's in Bi₂Se₃ by over half.", "The remaining notes are on the crystal's structure and ground state.", "Nearly all the compounds of At and Ra from which the hull is built are copies of like elements' compounds, so a missing competing phase is likelier than usual.", "Spin–orbit coupling, left out unless a result names it, is strong in At. In our r²SCAN tests it raised four astatides' formation energies by 0.2 eV per At atom, lowered KAtF₄'s by as much, and narrowed the astatides' gaps by up to 0.9 eV.", "Without spin–orbit coupling, the gap in r²SCAN of a halide of Tl or Pb is typically about 10% too narrow.", "With spin–orbit coupling a gap in r²SCAN is usually too narrow, so it needn't be nearer the real one than the gap without."], "structure": {"origin_choice": 2, "cell": {"a": 6.118, "c": 10.274}, "sites": [["Ra", "2a", 0.75, 0.25, 0], ["Pb", "2c", 0.25, 0.25, 0.261], ["Pb", "2c", 0.25, 0.25, 0.6973], ["At", "2b", 0.75, 0.25, 0.5], ["F", "2c", 0.25, 0.25, 0.0373], ["F", "8j", 0.014, 0.014, 0.8189]], "relaxed_in": "r²SCAN", "starting_structure": "a guess, made by putting other elements into another crystal's structure, with its cell estimated from like compounds, by learned potentials and a fit to DFT's volumes"}, "values": {"sites": {"Ra": {"Vzz_1e21_V_per_m2": -2.29, "asymmetry": 0.0}, "Pb1": {"Vzz_1e21_V_per_m2": -22.3, "asymmetry": 0.0}, "Pb2": {"Vzz_1e21_V_per_m2": -0.66, "asymmetry": 0.0}, "At": {"Vzz_1e21_V_per_m2": 1.2, "asymmetry": 0.0, "Vzz_axis": "along c"}, "F1": {"Vzz_1e21_V_per_m2": 4.69, "asymmetry": 0.0}, "F2": {"Vzz_1e21_V_per_m2": 4.03, "asymmetry": 0.37}}}, "ground_state": {"method": "r²SCAN", "program": "dft", "energy_above_hull_meV_per_atom": 0, "magnetic_order": "none"}, "notes_on_the_results": {"notes": ["By Löwdin's projections, At's p orbital along the axis of Vzz holds 1.78 electrons, and the two across it 1.79 each on average. These counts move charge from anions to cations, so they compare only between sites with like neighbours, and to about 0.03 electron. In our tests an imbalance of under 0.2 electron followed the gradient poorly.", "We haven't compared a gradient at Ra, Pb1, Pb2 and At with measurement, so the known error doesn't cover it."]}, "run_times": {"this_property": ["r²SCAN single point with electric field gradients (18 atoms, 100 k-points): 39 s on 4 vCPUs (Intel Xeon).", "r²SCAN single point (18 atoms, 100 k-points): 51 s on 4 vCPUs (Intel Xeon).", "Together these used 6.0 vCPU-minutes."]}}